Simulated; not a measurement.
{"material": "I4₁/amd CaCrO₄(100) on C2/m As₂Te₃(001)", "family": "junctions of semiconductors and insulators", "design": {"substrate": "As2Te3", "film": "CaCrO4", "fit": 1}, "method": "One abrupt interface between two stoichiometric slabs in vacuum, at 0 K, with the film strained to the substrate. Each crystal was relaxed beforehand in r²SCAN+rVV10 in VASP. The learned potential PET-MAD ranked its faces and endings, and with D3 chose the arrangement, and but for a ferromagnet set the film's thinning and inner displacements and each slab's far face, which DFT holds as they are. r²SCAN+rVV10 in our DFT code (PAW, 480 eV, dipole correction) relaxed up to 6 Å on each side of the interface, and the same atoms of each slab alone, for up to three pairs of endings. The values are those of the pair with the highest work of separation less what its two cuts cost in the potential. Band edges are those of the unstrained bulk crystals in HSE06, plus any spin–orbit shift from r²SCAN in VASP, lined up by the atoms' potentials in each slab's middle, and followed to the interface along any field there.", "check_against_measurements": {"summary": "The valence offsets were compared with published measurements on 103 pairs, whatever face was measured, and the conduction offsets on 40, many of them derived from measured gaps. They were 0.91 and 0.93 eV off (root mean square). Half of the valence offsets were within 0.38 eV, but 19 missed by over 1 eV, and the worst by 3.9 eV. Sorted afterwards, those with a face that is said to be made neutral by a partly filled plane, or with a warning of a field, did no better than predicting no change, and those with a gap of over 6 eV were about 1.2 eV off. The work and the dipole are unchecked. About a fifth of the library was added after this comparison: most of its magnets, ordered alloys and semimetals, every crystal of over 24 atoms, and those with Pr, Nd or a noble gas.", "properties": {"valence offset": {"bar": "missed, with a mean error in a change of 0.92 eV, against a bar of 0.35 and 1.76 for predicting no change", "least_change_taken_as_resolved": "0.95 eV"}, "conduction offset": {"bar": "missed, with a mean error in a change of 0.70 eV, against a bar of 0.35 and 1.42 for predicting no change", "least_change_taken_as_resolved": "0.95 eV"}}}, "known_limit": "Our DFT code often warns that a k-mesh, which is shifted off Γ, lacks the crystal's symmetry. For 107 bulk crystals with that warning, the HSE06 gaps were within 0.1 eV of VASP's. Its effect on the slabs is untested.", "warnings": ["Spin–orbit coupling may close or invert As₂Te₃'s gap, which these edges don't allow for, so they may be out by a few tenths of an eV.", "Nothing tests whether the two crystals would react, or whether this interface could be grown. Other faces, endings or oxygen contents can give very different values."], "caution": "Some of these results are doubtful; see the notes after them.", "substrate": {"formula": "As2Te3", "space_group": "C2/m", "lattice_lengths_A": [14.653, 4.022, 10.022], "face": "(001)", "cells_in_the_ending": 1, "outer_planes_before_relaxing": "As, Te at 1.0 Å, Te at 1.5 Å, As at 3.0 Å", "hse06_gap_eV": 0.67, "spin_orbit_coupling_included": true, "bare_ionisation_energy_eV": 4.89, "bare_electron_affinity_eV": 4.23}, "film": {"formula": "CaCrO4", "space_group": "I4_1/amd", "lattice_lengths_A": [7.217, 7.217, 6.256], "face": "(100)", "cells_in_the_ending": 1, "outer_planes_before_relaxing": "O₂, Ca₂Cr₂O₄ at 1.3 Å, O₂ at 2.6 Å", "hse06_gap_eV": 3.56, "spin_orbit_coupling_included": false, "bare_ionisation_energy_eV": 8.67, "bare_electron_affinity_eV": 5.11}, "fit": "2 cells of CaCrO₄(100) on 3 of As₂Te₃(001), with [011] along [1-30], in 88.4 Å² and 210 atoms; the film is strained by +1.5% and −3.6% in the plane and +1.2% along its normal", "values": {"valence_offset_eV": -3.24, "conduction_offset_eV": -0.35, "work_of_separation_J_per_m2": 0.27, "shortest_distance_across_A": 2.83, "interface_dipole_eV": 0.53, "alignment": "staggered (type II), with the lower conduction edge in CaCrO₄ and the higher valence edge in As₂Te₃"}, "standard_errors": {"valence_offset_eV": 0.2, "conduction_offset_eV": 0.2}, "definitions": {"valence_offset_eV": "The film's valence edge less the substrate's.", "conduction_offset_eV": "The film's conduction edge less the substrate's.", "work_of_separation_J_per_m2": "The energy to part the interface into two relaxed slabs, with the film still strained.", "shortest_distance_across_A": "The shortest distance between an atom of the substrate and one of the film.", "interface_dipole_eV": "How far joining raises the film's levels against the substrate's, from where a common vacuum level puts them.", "standard_errors": "Rough allowances for tied endings, a field in a slab or charge in r²SCAN's bands. They aren't statistical, and leave out the method's own error."}, "search": ["the learned potential PET-MAD, with D3's dispersion, relaxed 32 placings, and has a work of separation of 0.33 J/m² for this one", "As₂Te₃ ends, before relaxing and in one cell of its face, in As, Te at 1.0 Å, Te at 1.5 Å, As at 3.0 Å", "CaCrO₄ ends, before relaxing and in one cell of its face, in O₂, Ca₂Cr₂O₄ at 1.3 Å, O₂ at 2.6 Å"], "other_endings": [], "bonding": "shortest distance across 2.83 Å (O–As, the film's atom first); contacts within 1.17 times their covalent radii and 0.7 Å of both atoms' shortest: none", "structure": {"cell_A": [[-6.032, -7.327, 0.0], [6.032, -7.327, 0.0], [0.0, 0.0, 61.44]], "symbols": "As Te Te As Te Te As Te Te As As Te Te As Te Te As Te Te As As Te Te As Te Te As Te Te As As Te Te As Te Te As Te Te As As Te Te As Te Te As Te Te As As Te Te As Te Te As Te Te As As Te Te As Te Te As Te Te As As Te Te As Te Te As Te Te As As Te Te As Te Te As Te Te As O O Ca Ca Cr Cr O O O O O O O O Ca Ca Cr Cr O O O O O O O O Ca Ca Cr Cr O O O O O O O O Ca Ca Cr Cr O O O O O O O O Ca Ca Cr Cr O O O O O O O O Ca Ca Cr Cr O O O O O O O O Ca Ca Cr Cr O O O O O O O O Ca Ca Cr Cr O O O O O O O O Ca Ca Cr Cr O O O O O O O O Ca Ca Cr Cr O O O O O O", "substrate_atoms": 90, "positions_from_the_learned_potential_A": [[0.01, -0.35, 6.9], [-2.01, -5.22, 7.75], [4.04, -8.75, 8.34], [-0.0, -6.03, 9.72], [0.0, -3.52, 10.82], [-2.01, -7.03, 11.47], [-2.01, -4.5, 12.57], [4.02, -9.21, 14.03], [0.0, -5.41, 14.5], [0.0, -2.97, 15.53], [-2.01, -6.78, 16.78], [-2.01, -4.35, 17.81], [4.02, -7.87, 18.28], [0.0, -5.25, 19.74], [0.0, -2.72, 20.82], [-2.01, -6.23, 21.47], [-2.01, -3.69, 22.56], [4.02, -8.4, 24.02], [0.0, -4.6, 24.49], [0.0, -2.16, 25.52], [-2.01, -5.97, 26.77], [-2.01, -3.54, 27.8], [0.0, -7.06, 28.27], [0.0, -4.44, 29.73], [0.04, -1.92, 30.79], [-2.01, -5.45, 31.45], [-2.01, -2.95, 32.58], [4.0, -7.55, 33.86], [-0.05, -3.73, 34.51], [-0.04, -1.26, 35.37], [-2.0, -7.68, 6.9], [2.01, -5.22, 7.75], [-4.01, -8.75, 8.34], [4.02, -6.03, 9.72], [-2.01, -10.85, 10.82], [2.01, -7.03, 11.47], [2.01, -4.5, 12.57], [-4.02, -9.21, 14.03], [4.02, -5.41, 14.5], [-2.01, -10.3, 15.53], [2.01, -6.78, 16.78], [2.01, -4.35, 17.81], [-4.02, -7.87, 18.28], [4.02, -5.25, 19.74], [-2.01, -10.05, 20.82], [2.01, -6.23, 21.47], [2.01, -3.69, 22.56], [-4.02, -8.4, 24.02], [-2.01, -11.92, 24.49], [-2.01, -9.49, 25.52], [2.01, -5.97, 26.77], [2.01, -3.54, 27.8], [4.02, -7.06, 28.27], [-2.01, -11.77, 29.73], [-2.01, -9.26, 30.83], [2.0, -5.44, 31.45], [2.0, -2.92, 32.58], [-4.04, -7.57, 33.94], [-2.01, -11.06, 34.6], [-2.02, -8.6, 35.4], [2.03, -7.68, 6.9], [0.0, -12.55, 7.75], [0.01, -8.75, 8.34], [-4.03, -6.03, 9.72], [2.01, -10.85, 10.82], [-0.0, -14.36, 11.47], [-0.0, -11.83, 12.57], [-0.0, -9.21, 14.03], [-4.02, -5.41, 14.5], [2.01, -10.3, 15.53], [-0.0, -14.11, 16.78], [0.0, -11.68, 17.81], [0.0, -7.87, 18.28], [-4.02, -5.25, 19.74], [2.01, -10.05, 20.82], [0.0, -13.55, 21.47], [-0.0, -11.02, 22.56], [-0.0, -8.4, 24.02], [2.01, -11.92, 24.49], [2.01, -9.49, 25.52], [-0.0, -13.3, 26.77], [0.0, -10.87, 27.8], [-4.02, -7.06, 28.27], [2.01, -11.77, 29.73], [1.98, -9.25, 30.79], [0.0, -12.76, 31.45], [0.01, -10.25, 32.6], [0.03, -7.56, 33.99], [2.06, -11.09, 34.48], [2.06, -8.63, 35.4], [1.0, -10.24, 54.53], [-4.48, -6.57, 54.54], [-2.53, -6.57, 53.18], [-0.96, -10.24, 53.18], [2.04, -10.24, 53.31], [0.51, -13.9, 53.31], [-2.99, -8.93, 53.36], [5.54, -7.88, 53.36], [-2.99, -4.22, 53.35], [-0.49, -12.59, 53.35], [-4.58, -6.58, 51.95], [1.1, -10.23, 51.95], [-1.97, -6.57, 50.92], [-1.51, -2.89, 50.93], [0.53, -10.23, 49.64], [-4.01, -6.56, 49.64], [5.04, -6.57, 49.61], [3.54, -10.23, 49.61], [-0.02, -12.58, 49.61], [-3.46, -4.21, 49.61], [-0.01, -0.55, 49.6], [-3.47, -8.92, 49.6], [-1.49, -10.23, 48.32], [-1.99, -6.56, 48.32], [1.03, -10.23, 47.31], [-4.51, -6.56, 47.31], [-2.5, -6.57, 45.99], [-0.98, -10.23, 45.99], [2.02, -10.23, 45.99], [0.53, -13.89, 45.99], [-2.99, -8.96, 45.99], [5.54, -7.83, 45.99], [-2.98, -4.17, 45.98], [-0.5, -12.62, 45.98], [-4.51, -6.56, 44.67], [1.03, -10.22, 44.67], [-1.99, -6.57, 43.65], [-1.49, -2.9, 43.66], [0.53, -10.23, 42.38], [-4.02, -6.57, 42.37], [5.03, -6.57, 42.36], [3.55, -10.23, 42.36], [-0.02, -12.58, 42.36], [-3.46, -4.21, 42.36], [-0.02, -0.55, 42.35], [-3.46, -8.92, 42.35], [-1.49, -10.23, 41.05], [-1.98, -6.58, 41.04], [1.13, -10.22, 40.02], [-4.59, -6.55, 40.0], [-2.52, -6.58, 38.82], [-0.95, -10.23, 38.84], [2.04, -10.24, 38.66], [0.52, -13.9, 38.65], [-2.98, -8.93, 38.66], [5.55, -7.88, 38.61], [-3.0, -4.22, 38.6], [-0.48, -12.59, 38.58], [-4.47, -6.6, 37.41], [0.97, -10.25, 37.44], [1.0, -2.92, 54.53], [1.55, -6.57, 54.54], [3.5, -6.57, 53.18], [-0.96, -2.91, 53.18], [2.04, -2.91, 53.31], [0.51, -6.57, 53.31], [3.04, -8.93, 53.36], [-0.49, -7.88, 53.36], [3.04, -4.22, 53.35], [-0.49, -5.27, 53.35], [1.45, -6.58, 51.95], [1.1, -2.9, 51.95], [4.06, -6.57, 50.92], [-1.51, -10.22, 50.93], [0.53, -2.9, 49.64], [2.02, -6.56, 49.64], [-0.99, -6.57, 49.61], [-2.49, -10.23, 49.61], [-0.02, -5.26, 49.61], [2.57, -4.21, 49.61], [-0.01, -7.88, 49.6], [2.56, -8.92, 49.6], [-1.49, -2.9, 48.32], [4.04, -6.56, 48.32], [1.03, -2.91, 47.31], [1.52, -6.56, 47.31], [3.53, -6.57, 45.99], [-0.98, -2.9, 45.99], [2.02, -2.9, 45.99], [0.53, -6.56, 45.99], [3.04, -8.96, 45.99], [-0.49, -7.83, 45.99], [3.05, -4.17, 45.98], [-0.5, -5.3, 45.98], [1.52, -6.56, 44.67], [1.03, -2.9, 44.67], [4.04, -6.57, 43.65], [-1.49, -10.22, 43.66], [0.53, -2.9, 42.37], [2.01, -6.57, 42.36], [-1.0, -6.57, 42.36], [-2.48, -10.23, 42.36], [-0.02, -5.26, 42.35], [2.57, -4.21, 42.36], [-0.02, -7.88, 42.36], [2.56, -8.92, 42.36], [-1.5, -2.9, 41.04], [4.04, -6.57, 41.05], [1.11, -2.93, 40.03], [1.43, -6.59, 39.97], [3.51, -6.57, 38.83], [-0.95, -2.91, 38.83], [2.06, -2.91, 38.69], [0.52, -6.55, 38.61], [3.04, -8.94, 38.54], [-0.47, -7.86, 38.5], [3.06, -4.21, 38.63], [-0.5, -5.25, 38.58], [1.58, -6.49, 37.38], [1.03, -2.89, 37.43]], "relaxed_positions_A": [[0.01, -0.35, 6.9], [-2.01, -5.22, 7.75], [4.04, -8.75, 8.34], [-0.0, -6.03, 9.72], [0.0, -3.52, 10.82], [-2.01, -7.03, 11.47], [-2.01, -4.5, 12.57], [4.02, -9.21, 14.03], [0.0, -5.41, 14.5], [0.0, -2.97, 15.53], [-2.01, -6.78, 16.78], [-2.01, -4.35, 17.81], [4.02, -7.87, 18.28], [0.0, -5.25, 19.74], [0.0, -2.72, 20.82], [-2.01, -6.23, 21.47], [-2.01, -3.69, 22.56], [4.02, -8.4, 24.02], [0.0, -4.6, 24.49], [0.0, -2.16, 25.52], [-2.01, -5.97, 26.77], [-2.01, -3.54, 27.8], [0.0, -7.06, 28.27], [0.0, -4.44, 29.73], [0.04, -1.94, 30.84], [-2.01, -5.45, 31.46], [-2.02, -3.0, 32.61], [4.01, -7.57, 33.82], [-0.05, -3.75, 34.53], [-0.03, -1.26, 35.32], [-2.0, -7.68, 6.9], [2.01, -5.22, 7.75], [-4.01, -8.75, 8.34], [4.02, -6.03, 9.72], [-2.01, -10.85, 10.82], [2.01, -7.03, 11.47], [2.01, -4.5, 12.57], [-4.02, -9.21, 14.03], [4.02, -5.41, 14.5], [-2.01, -10.3, 15.53], [2.01, -6.78, 16.78], [2.01, -4.35, 17.81], [-4.02, -7.87, 18.28], [4.02, -5.25, 19.74], [-2.01, -10.05, 20.82], [2.01, -6.23, 21.47], [2.01, -3.69, 22.56], [-4.02, -8.4, 24.02], [-2.01, -11.92, 24.49], [-2.01, -9.49, 25.52], [2.01, -5.97, 26.77], [2.01, -3.54, 27.8], [4.02, -7.06, 28.27], [-2.01, -11.77, 29.73], [-2.02, -9.27, 30.87], [2.01, -5.44, 31.44], [2.0, -2.95, 32.57], [-4.04, -7.58, 33.83], [-2.0, -11.05, 34.65], [-2.02, -8.57, 35.36], [2.03, -7.68, 6.9], [0.0, -12.55, 7.75], [0.01, -8.75, 8.34], [-4.03, -6.03, 9.72], [2.01, -10.85, 10.82], [-0.0, -14.36, 11.47], [0.0, -11.83, 12.57], [0.0, -9.21, 14.03], [-4.02, -5.41, 14.5], [2.01, -10.3, 15.53], [0.0, -14.11, 16.78], [0.0, -11.68, 17.81], [0.0, -7.87, 18.28], [-4.02, -5.25, 19.74], [2.01, -10.05, 20.82], [0.0, -13.55, 21.47], [0.0, -11.02, 22.56], [0.0, -8.4, 24.02], [2.01, -11.92, 24.49], [2.01, -9.49, 25.52], [0.0, -13.3, 26.77], [0.0, -10.87, 27.8], [-4.02, -7.06, 28.27], [2.01, -11.77, 29.73], [1.97, -9.27, 30.84], [-0.0, -12.77, 31.45], [0.01, -10.29, 32.59], [0.03, -7.59, 33.88], [2.05, -11.1, 34.49], [2.04, -8.63, 35.34], [1.0, -10.25, 54.51], [-4.48, -6.57, 54.51], [-2.53, -6.58, 53.15], [-0.95, -10.24, 53.15], [2.04, -10.24, 53.28], [0.51, -13.9, 53.28], [-2.99, -8.93, 53.34], [5.54, -7.88, 53.33], [-2.99, -4.22, 53.32], [-0.49, -12.6, 53.32], [-4.58, -6.58, 51.93], [1.1, -10.23, 51.93], [-1.97, -6.58, 50.9], [-1.5, -2.9, 50.9], [0.53, -10.23, 49.61], [-4.01, -6.57, 49.61], [5.04, -6.57, 49.59], [3.55, -10.23, 49.59], [-0.02, -12.58, 49.59], [-3.46, -4.21, 49.59], [-0.01, -0.55, 49.57], [-3.47, -8.92, 49.58], [-1.49, -10.23, 48.29], [-1.99, -6.56, 48.29], [1.03, -10.24, 47.28], [-4.51, -6.56, 47.28], [-2.5, -6.57, 45.96], [-0.98, -10.23, 45.96], [2.02, -10.23, 45.96], [0.53, -13.89, 45.96], [-2.99, -8.96, 45.97], [5.54, -7.83, 45.96], [-2.98, -4.17, 45.96], [-0.5, -12.63, 45.96], [-4.51, -6.57, 44.64], [1.03, -10.23, 44.64], [-1.99, -6.57, 43.63], [-1.49, -2.9, 43.63], [0.53, -10.23, 42.33], [-4.01, -6.57, 42.32], [5.04, -6.57, 42.33], [3.54, -10.23, 42.34], [-0.01, -12.59, 42.34], [-3.47, -4.21, 42.34], [-0.01, -0.55, 42.33], [-3.47, -8.92, 42.33], [-1.49, -10.23, 41.03], [-1.98, -6.57, 41.02], [1.11, -10.21, 40.01], [-4.57, -6.56, 39.98], [-2.51, -6.58, 38.76], [-0.95, -10.23, 38.77], [2.04, -10.24, 38.66], [0.52, -13.9, 38.64], [-2.97, -8.92, 38.68], [5.54, -7.87, 38.61], [-2.99, -4.22, 38.61], [-0.48, -12.59, 38.58], [-4.48, -6.6, 37.39], [1.0, -10.24, 37.42], [1.0, -2.92, 54.51], [1.55, -6.57, 54.51], [3.51, -6.58, 53.15], [-0.95, -2.91, 53.15], [2.04, -2.91, 53.28], [0.51, -6.58, 53.28], [3.04, -8.93, 53.34], [-0.49, -7.88, 53.33], [3.05, -4.22, 53.32], [-0.49, -5.27, 53.32], [1.45, -6.58, 51.93], [1.1, -2.91, 51.93], [4.06, -6.58, 50.9], [-1.5, -10.22, 50.9], [0.53, -2.9, 49.61], [2.02, -6.57, 49.61], [-0.99, -6.57, 49.59], [-2.49, -10.23, 49.59], [-0.02, -5.26, 49.59], [2.57, -4.21, 49.59], [-0.01, -7.88, 49.57], [2.57, -8.92, 49.58], [-1.49, -2.9, 48.29], [4.04, -6.56, 48.29], [1.03, -2.91, 47.28], [1.53, -6.56, 47.28], [3.53, -6.57, 45.96], [-0.98, -2.9, 45.96], [2.02, -2.9, 45.96], [0.53, -6.56, 45.96], [3.05, -8.96, 45.97], [-0.49, -7.83, 45.96], [3.05, -4.17, 45.96], [-0.5, -5.3, 45.96], [1.52, -6.57, 44.64], [1.03, -2.9, 44.64], [4.04, -6.57, 43.63], [-1.49, -10.22, 43.63], [0.53, -2.9, 42.33], [2.02, -6.56, 42.32], [-0.99, -6.57, 42.33], [-2.49, -10.23, 42.34], [-0.01, -5.26, 42.34], [2.57, -4.21, 42.34], [-0.01, -7.88, 42.34], [2.56, -8.92, 42.34], [-1.51, -2.9, 41.02], [4.05, -6.57, 41.02], [1.09, -2.92, 40.03], [1.45, -6.58, 39.97], [3.52, -6.56, 38.77], [-0.95, -2.91, 38.77], [2.06, -2.91, 38.7], [0.52, -6.55, 38.61], [3.05, -8.93, 38.55], [-0.46, -7.87, 38.52], [3.06, -4.21, 38.66], [-0.5, -5.25, 38.6], [1.57, -6.49, 37.38], [1.04, -2.9, 37.44]], "largest_force_eV_per_A": 0.013}, "notes_on_the_results": {"warnings": ["In r²SCAN's narrower gaps the two crystals' bands overlap, so charge that passes between them may make the offsets too small."]}, "run_times": ["structure search with the learned potential PET-MAD and D3 (210 atoms): 646 s on 16 vCPUs (AMD EPYC).", "r²SCAN+rVV10 potentials and edges of a bulk crystal in our DFT code, 2 runs (10 to 12 atoms): 6 s each on 16 vCPUs (AMD EPYC, Intel Xeon).", "HSE06 band edges of a bulk crystal in our DFT code, 2 runs (10 to 12 atoms): 11 to 19 s each on 16 vCPUs (AMD EPYC, Intel Xeon).", "r²SCAN+rVV10 relaxation of a slab in our DFT code, 3 runs (90 to 210 atoms): 56 to 772 s each on 16 vCPUs (AMD EPYC, Intel Xeon).", "r²SCAN+rVV10 single point of a slab in our DFT code, 3 runs (90 to 210 atoms): 36 to 368 s each on 16 vCPUs (AMD EPYC, Intel Xeon)."]}